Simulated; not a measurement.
{"formula": "CoSc6I10", "space_group": "P-1", "property": "a calculation that gave no result", "of": {"calculation": "a fit to the energies of spin orders", "settings": {"transition": "Curie"}}, "method": {"name": "a fit to the energies of spin orders, for the crystal as relaxed in r²SCAN+rVV10", "program": "The DFT code for the ground state"}, "notes": ["The remaining notes are on the crystal's structure and ground state.", "Without a U, the gap in r²SCAN+rVV10 of a compound with moments on an open d shell can be several times too narrow.", "r²SCAN+rVV10 can choose the wrong magnetic order, or give one to a crystal that really has none."], "caution": "The crystal's structure or ground state is in some doubt; see the notes after the results.", "structure": {"cell": {"a": 7.21, "b": 9.133, "c": 9.177, "alpha": 107.34, "beta": 97.06, "gamma": 104.74}, "sites": [["Co", "1a", 0, 0, 0], ["Sc", "2i", 0.0283, 0.7392, 0.9243], ["Sc", "2i", 0.1088, 0.0382, 0.7627], ["Sc", "2i", 0.3451, 0.1214, 0.1611], ["I", "2i", 0.0872, 0.3659, 0.8193], ["I", "2i", 0.2089, 0.7373, 0.6514], ["I", "2i", 0.2664, 0.091, 0.4623], ["I", "2i", 0.3523, 0.4496, 0.2726], ["I", "2i", 0.4518, 0.8133, 0.0932]], "relaxed_in": "r²SCAN+rVV10", "starting_structure": "a guess, made by putting other elements into another crystal's structure, and relaxing or resizing it with learned potentials"}, "ground_state": {"method": "r²SCAN+rVV10", "program": "dft", "energy_above_hull_meV_per_atom": 10, "magnetic_order": "ferromagnetic", "kind_of_order_is_decided_in_this_method": false}, "notes_on_the_results": {"notes": ["The calculation in r²SCAN+rVV10 gave no ordering temperature. The couplings were to be fitted to the energies of collinear orders. 12 runs were made, in cells of up to 34 atoms, of which 12 are left out, for moments that changed their sizes or directions. That leaves too few to fix the couplings, so there are no values. Spins that turn over or change size with their order don't follow a Heisenberg model.", "The remaining notes are on the crystal's structure and ground state.", "The magnetic order is undecided, since the lowest states are too close to rank with confidence. The spins lie 7.2 Å or more apart and hardly couple, so they would be paramagnetic at all but the lowest temperatures.", "The gap depends on the order: in r²SCAN+rVV10 and on the same k-points, another state, with opposed spins and no net moment, has a gap that is 0.08 eV wider."]}, "run_times": {"this_calculation": ["r²SCAN+rVV10 single point, 12 runs (34 atoms, spin-polarised): from 34 s (18 k-points) to 94 s (24 k-points) on 16 vCPUs (Intel Xeon), summing to 12 min."]}}